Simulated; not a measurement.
{"material": "Fm-3m ZrN(100) on P6₃mc MgTe(10-10)", "family": "metals on semiconductors and insulators", "design": {"substrate": "MgTe", "film": "ZrN", "fit": 1}, "method": "One abrupt interface between two stoichiometric slabs in vacuum, at 0 K, with the film strained to the substrate. Indices are on the axes of each space group's standard setting. Each crystal was relaxed beforehand in r²SCAN+rVV10 in VASP. The learned potential PET-MAD ranked its faces and endings, and with D3 chose the arrangement, and but for magnetic metals and some other magnets set the film's thinning and inner displacements and each slab's far face, which DFT holds as they are. r²SCAN+rVV10 in our DFT code (PAW, 480 eV, dipole correction) relaxed up to 6 Å on each side of the interface, and the same atoms of each slab alone, for up to three pairs of endings. The values are those of the pair with the highest work of separation less the cost of its two cuts, which is the potential's less what the bare slabs gain in DFT. Band edges are those of the unstrained bulk crystals in HSE06, plus any spin–orbit shift from r²SCAN in VASP, lined up by the atoms' potentials in each slab's middle, and followed to the interface along any field there.", "check_against_measurements": {"summary": "The barriers were compared with published measurements on 249 pairs, whatever face was measured and with a pair's two barriers related by its measured gap, and were 0.45 eV off for electrons and 0.53 for holes (root mean square), with the largest misses on wide gaps. Their differences between two substrates under one metal beat predicting none, though for electrons only narrowly without the gaps of over 5 eV, but those between two metals on one substrate didn't: they were 0.44 eV off against 0.38, though 70% of those measured at 0.2 eV or more had the right sign. The works were compared with those of 62 pairs, mostly from liquid drops on ceramics or glass and then raised by 28% (the median by which the solid metals' calculated surface energies exceed their liquids' measured surface tensions), and were 0.76 J/m² too high on average, most of all on nitrides, SiC and diamond, and their differences were worse than predicting none (1.04 against 0.54 J/m²). The dipole is unchecked. Where two metals' barriers were calculated to differ by 0.65 eV or more, the measured difference was typically a third of that, so a ranking of metals is the calculation's, and may not hold in real contacts. The 25 electron barriers that were calculated at 0.6 eV or less, with 1.5 eV or more for holes, were 0.5 eV too low on average. About a fifth of the library was added after this comparison: most of its magnets, ordered alloys and semimetals, every crystal of over 24 atoms, and those with Pr, Nd or a noble gas. Eleven electron barriers with those metals, seven of them Cr's, were then 0.77 eV off, or 0.43 without Cr on BN, which was 2.2 eV too low. Three more were stopped unfinished.", "properties": {"electron barrier": {"bar": "missed, with an error in a change of substrate of 0.63 eV, against a bar of 0.40 and 1.31 for predicting no change", "least_change_taken_as_resolved": "0.65 eV"}, "hole barrier": {"bar": "missed, with an error in a change of substrate of 0.80 eV, against a bar of 0.40 and 1.71 for predicting no change", "least_change_taken_as_resolved": "0.8 eV"}}, "failed": {"a barrier's change between two metals on one substrate": "an error of 0.44 eV, against a bar of 0.40 and 0.38 for predicting no change", "work of separation": "an error in a change of 1.04 J/m², against a bar of 0.45 and 0.54 for predicting no change"}}, "known_limit": "Against measurements of liquid metals on crystals with a gap, this method's works of separation did worse than predicting no change. They are those of ideal, clean faces, and can be many times the measured ones, above all on diamond, SiC and nitrides.", "warnings": ["Nothing tests how far the two crystals would react in time, or whether this interface could be grown. Other faces, endings or oxygen contents can give very different values."], "substrate": {"formula": "MgTe", "space_group": "P6_3mc", "lattice_lengths_A": [4.554, 4.554, 7.436], "face": "(10-10)", "cells_in_the_ending": 1, "outer_planes_before_relaxing": "MgTe, MgTe at 1.3 Å", "on_the_relaxed_bare_face": "each element's outermost atom lies at a depth of 0.0 Å for Te and 0.9 Å for Mg", "hse06_gap_eV": 3.11, "r2scan_rvv10_gap_without_spin_orbit_coupling_eV": 3.15, "spin_orbit_coupling_included": true, "bare_ionisation_energy_eV": 6.28, "bare_electron_affinity_eV": 3.17}, "film": {"formula": "ZrN", "space_group": "Fm-3m", "lattice_lengths_A": [4.58, 4.58, 4.58], "face": "(100)", "cells_in_the_ending": 1, "outer_planes_before_relaxing": "ZrN, ZrN at 2.3 Å", "on_the_relaxed_bare_face": "each element's outermost atom lies at a depth of 0.0 Å for N and 0.2 Å for Zr", "note": "The lattice lengths are the unstrained crystal's, and the bare levels the strained film's.", "bare_work_function_eV": 2.13}, "fit": "10 cells of ZrN(100) on 3 of MgTe(10-10), with [001] along [1-210], in 101.6 Å² and 180 atoms; the film is strained by −0.6% and −2.6% in the plane and +0.7% along its normal", "values": {"electron_barrier_eV": 0.84, "hole_barrier_eV": 2.28, "work_of_separation_J_per_m2": 0.7, "shortest_distance_across_A": 2.16, "interface_dipole_eV": -1.87}, "standard_errors": {}, "definitions": {"electron_barrier_eV": "The substrate's conduction edge less the Fermi level.", "hole_barrier_eV": "The Fermi level less the substrate's valence edge.", "work_of_separation_J_per_m2": "The energy to part the interface into two relaxed slabs, with the film still strained.", "shortest_distance_across_A": "The shortest distance between an atom of the substrate and one of the film.", "interface_dipole_eV": "How far joining raises the film's levels against the substrate's, from where a common vacuum level puts them."}, "search": ["the learned potential PET-MAD, with D3's dispersion, relaxed 32 placings, and has a work of separation of 0.70 J/m² for this one", "MgTe ends, before relaxing and in one cell of its face, in MgTe, MgTe at 1.3 Å", "ZrN ends, before relaxing and in one cell of its face, in ZrN, ZrN at 2.3 Å"], "other_endings": [], "bonding": "shortest distance across 2.16 Å (N–Mg, the film's atom first); contacts within 1.17 times their covalent radii and 0.7 Å of both atoms' shortest: N–Mg 2.0 per nm² at 2.16–2.18 Å, Zr–Te 3.0 per nm² at 3.03–3.12 Å, Zr–Mg 1.0 per nm² at 3.11 Å", "structure": {"cell_A": [[4.554, 0.0, 0.0], [0.0, 22.308, 0.0], [0.0, 0.0, 44.8]], "symbols": "Mg Te Mg Te Mg Te Mg Te Mg Te Mg Te Mg Te Mg Te Mg Te Mg Te Mg Te Mg Te Mg Te Mg Te Mg Te Mg Te Mg Te Mg Te Mg Te Mg Te Mg Te Mg Te Mg Te Mg Te Mg Te Mg Te Mg Te Mg Te Mg Te Mg Te Zr N Zr N Zr N Zr N Zr N Zr N Zr N Zr N Zr N Zr N Zr N Zr N Zr N Zr N Zr N Zr N Zr N Zr N Zr N Zr N Zr N Zr N Zr N Zr N Zr N Zr N Zr N Zr N Zr N Zr N Zr N Zr N Zr N Zr N Zr N Zr N Zr N Zr N Zr N Zr N Zr N Zr N Zr N Zr N Zr N Zr N Zr N Zr N Zr N Zr N Zr N Zr N Zr N Zr N Zr N Zr N Zr N Zr N Zr N Zr N", "substrate_atoms": 60, "positions_from_the_learned_potential_A": [[0.0, 21.81, 7.43], [4.55, 4.42, 6.57], [2.28, 3.75, 8.0], [2.28, 0.88, 8.13], [2.28, 22.29, 10.79], [2.28, 4.64, 10.7], [0.0, 3.74, 12.05], [0.0, 0.95, 12.05], [4.55, 0.02, 14.68], [4.55, 4.66, 14.68], [2.28, 3.74, 15.99], [2.28, 0.95, 15.99], [2.28, 0.02, 18.62], [2.28, 4.66, 18.62], [4.55, 3.87, 20.06], [0.0, 1.06, 19.8], [4.55, 0.0, 22.29], [4.55, 4.7, 22.87], [2.27, 3.46, 24.09], [2.27, 0.77, 23.57], [0.0, 6.94, 7.43], [4.55, 11.86, 6.57], [2.28, 11.19, 8.0], [2.28, 8.32, 8.13], [2.28, 7.42, 10.79], [2.28, 12.07, 10.7], [0.0, 11.17, 12.05], [0.0, 8.38, 12.05], [4.55, 7.46, 14.68], [4.55, 12.1, 14.68], [2.28, 11.17, 15.99], [2.28, 8.38, 15.99], [2.28, 7.46, 18.62], [2.28, 12.1, 18.62], [4.55, 11.09, 19.92], [0.0, 8.32, 19.97], [4.54, 7.61, 22.67], [4.55, 12.08, 22.61], [2.27, 11.78, 24.13], [2.26, 8.91, 23.67], [0.0, 14.38, 7.43], [4.55, 19.3, 6.57], [2.28, 18.62, 8.0], [2.28, 15.75, 8.13], [2.28, 14.86, 10.79], [2.28, 19.51, 10.7], [0.0, 18.61, 12.05], [0.0, 15.82, 12.05], [4.55, 14.89, 14.68], [4.55, 19.54, 14.68], [2.28, 18.61, 15.99], [2.28, 15.82, 15.99], [2.28, 14.89, 18.62], [2.28, 19.54, 18.62], [4.55, 18.67, 19.88], [0.0, 15.91, 19.78], [4.55, 14.76, 22.23], [4.54, 19.49, 22.59], [2.26, 18.16, 23.38], [2.27, 15.44, 23.61], [0.0, 14.42, 38.01], [0.0, 12.19, 38.23], [2.28, 14.42, 35.81], [0.0, 14.42, 35.84], [0.0, 14.42, 33.52], [0.0, 16.66, 33.52], [2.28, 14.42, 31.22], [0.0, 14.42, 31.22], [0.0, 14.4, 28.9], [2.28, 14.42, 28.87], [2.28, 14.47, 26.61], [0.0, 14.44, 26.57], [0.0, 18.89, 38.01], [0.0, 16.65, 38.23], [2.28, 18.88, 35.81], [0.0, 18.88, 35.84], [0.0, 18.89, 33.52], [0.0, 21.12, 33.52], [2.28, 18.89, 31.22], [0.0, 18.89, 31.22], [0.0, 18.89, 28.94], [2.28, 18.89, 28.91], [2.28, 18.9, 26.76], [0.0, 18.89, 26.57], [2.28, 16.65, 38.01], [2.28, 14.42, 38.23], [0.0, 16.65, 35.81], [2.28, 16.65, 35.84], [2.28, 16.66, 33.52], [2.28, 18.89, 33.52], [0.0, 16.66, 31.22], [2.28, 16.66, 31.22], [2.28, 16.64, 28.95], [0.0, 16.65, 28.9], [0.0, 16.67, 26.72], [2.28, 16.68, 26.67], [0.0, 1.04, 38.01], [0.0, 21.12, 38.23], [2.28, 1.04, 35.81], [0.0, 1.04, 35.84], [0.0, 1.04, 33.52], [0.0, 3.27, 33.52], [2.28, 1.04, 31.22], [0.0, 1.04, 31.22], [0.0, 1.05, 28.9], [2.28, 1.04, 28.87], [2.28, 1.01, 26.59], [0.0, 1.03, 26.58], [2.28, 21.12, 38.01], [2.28, 18.89, 38.23], [0.0, 21.12, 35.81], [2.28, 21.11, 35.84], [2.28, 21.12, 33.52], [2.28, 1.04, 33.52], [0.0, 21.12, 31.22], [2.28, 21.12, 31.22], [2.28, 21.14, 28.93], [0.0, 21.12, 28.9], [0.0, 21.1, 26.71], [2.28, 21.11, 26.59], [0.0, 5.5, 38.01], [0.0, 3.27, 38.23], [2.28, 5.5, 35.81], [0.0, 5.5, 35.84], [0.0, 5.5, 33.52], [0.0, 7.73, 33.52], [2.28, 5.5, 31.22], [0.0, 5.5, 31.22], [0.0, 5.48, 28.94], [2.28, 5.5, 28.92], [2.28, 5.53, 26.75], [0.0, 5.52, 26.58], [2.28, 3.27, 38.01], [2.28, 1.04, 38.23], [0.0, 3.27, 35.81], [2.28, 3.27, 35.84], [2.28, 3.27, 33.52], [2.28, 5.5, 33.52], [0.0, 3.27, 31.22], [2.28, 3.27, 31.22], [2.28, 3.26, 28.89], [0.0, 3.26, 28.89], [0.0, 3.29, 26.69], [2.28, 3.3, 26.33], [0.0, 9.96, 38.01], [0.0, 7.73, 38.23], [2.28, 9.96, 35.81], [0.0, 9.96, 35.84], [0.0, 9.96, 33.52], [0.0, 12.19, 33.52], [2.28, 9.96, 31.22], [0.0, 9.96, 31.22], [0.0, 9.98, 28.92], [2.28, 9.96, 28.89], [2.28, 9.88, 26.64], [0.0, 9.94, 26.6], [2.28, 7.73, 38.01], [2.28, 5.5, 38.23], [0.0, 7.73, 35.81], [2.28, 7.73, 35.84], [2.28, 7.73, 33.52], [2.28, 9.96, 33.52], [0.0, 7.73, 31.22], [2.28, 7.73, 31.22], [2.28, 7.74, 28.97], [0.0, 7.73, 28.9], [0.0, 7.72, 26.72], [2.28, 7.7, 26.71], [2.28, 12.19, 38.01], [2.28, 9.96, 38.23], [0.0, 12.19, 35.81], [2.28, 12.19, 35.84], [2.28, 12.19, 33.52], [2.28, 14.42, 33.52], [0.0, 12.19, 31.22], [2.28, 12.19, 31.22], [2.28, 12.19, 28.86], [0.0, 12.19, 28.86], [0.0, 12.19, 26.65], [2.28, 12.17, 26.28]], "relaxed_positions_A": [[0.0, 21.81, 7.43], [4.55, 4.42, 6.57], [2.28, 3.75, 8.0], [2.28, 0.88, 8.13], [2.28, 22.29, 10.79], [2.28, 4.64, 10.7], [0.0, 3.74, 12.05], [0.0, 0.95, 12.05], [4.55, 0.02, 14.68], [4.55, 4.66, 14.68], [2.28, 3.74, 15.99], [2.28, 0.95, 15.99], [2.28, 0.02, 18.62], [2.28, 4.66, 18.62], [4.55, 3.85, 20.1], [-0.0, 1.04, 19.84], [4.55, -0.1, 22.34], [4.56, 4.72, 22.91], [2.28, 3.44, 24.1], [2.28, 0.75, 23.61], [0.0, 6.94, 7.43], [4.55, 11.86, 6.57], [2.28, 11.19, 8.0], [2.28, 8.32, 8.13], [2.28, 7.42, 10.79], [2.28, 12.07, 10.7], [0.0, 11.17, 12.05], [0.0, 8.38, 12.05], [4.55, 7.46, 14.68], [4.55, 12.1, 14.68], [2.28, 11.17, 15.99], [2.28, 8.38, 15.99], [2.28, 7.46, 18.62], [2.28, 12.1, 18.62], [4.55, 11.1, 19.94], [-0.0, 8.31, 19.97], [4.55, 7.63, 22.7], [4.55, 12.09, 22.6], [2.28, 11.87, 24.13], [2.28, 8.9, 23.71], [0.0, 14.38, 7.43], [4.55, 19.3, 6.57], [2.28, 18.62, 8.0], [2.28, 15.75, 8.13], [2.28, 14.86, 10.79], [2.28, 19.51, 10.7], [0.0, 18.61, 12.05], [0.0, 15.82, 12.05], [4.55, 14.89, 14.68], [4.55, 19.54, 14.68], [2.28, 18.61, 15.99], [2.28, 15.82, 15.99], [2.28, 14.89, 18.62], [2.28, 19.54, 18.62], [4.55, 18.63, 19.88], [-0.0, 15.86, 19.81], [4.55, 14.81, 22.33], [4.55, 19.43, 22.49], [2.27, 18.3, 23.64], [2.28, 15.47, 23.7], [0.0, 14.46, 38.01], [0.0, 12.23, 38.23], [2.28, 14.46, 35.81], [0.0, 14.46, 35.85], [0.0, 14.46, 33.53], [0.0, 16.69, 33.53], [2.28, 14.46, 31.22], [0.0, 14.46, 31.22], [0.0, 14.45, 28.95], [2.28, 14.46, 28.87], [2.28, 14.5, 26.61], [0.0, 14.47, 26.63], [0.0, 18.92, 38.01], [0.0, 16.69, 38.23], [2.28, 18.92, 35.81], [0.0, 18.92, 35.85], [0.0, 18.92, 33.53], [0.0, 21.15, 33.53], [2.28, 18.92, 31.22], [0.0, 18.92, 31.22], [0.0, 18.92, 28.97], [2.28, 18.92, 28.88], [2.28, 18.94, 26.68], [0.0, 18.94, 26.63], [2.28, 16.69, 38.01], [2.28, 14.46, 38.23], [0.0, 16.69, 35.81], [2.28, 16.69, 35.85], [2.28, 16.69, 33.53], [2.28, 18.92, 33.53], [0.0, 16.69, 31.22], [2.28, 16.69, 31.22], [2.28, 16.69, 28.95], [0.0, 16.69, 28.83], [0.0, 16.7, 26.66], [2.28, 16.7, 26.74], [0.0, 1.07, 38.01], [0.0, 21.15, 38.23], [2.28, 1.07, 35.81], [0.0, 1.07, 35.85], [0.0, 1.07, 33.53], [0.0, 3.3, 33.53], [2.28, 1.07, 31.22], [0.0, 1.07, 31.22], [0.0, 1.09, 28.95], [2.28, 1.07, 28.88], [2.28, 1.06, 26.63], [0.0, 1.08, 26.65], [2.28, 21.15, 38.01], [2.28, 18.92, 38.23], [0.0, 21.15, 35.81], [2.28, 21.15, 35.85], [2.28, 21.15, 33.53], [2.28, 1.07, 33.53], [0.0, 21.15, 31.22], [2.28, 21.15, 31.22], [2.28, 21.16, 28.97], [0.0, 21.16, 28.86], [0.0, 21.16, 26.7], [2.28, 21.15, 26.67], [0.0, 5.53, 38.01], [0.0, 3.3, 38.23], [2.28, 5.53, 35.81], [0.0, 5.53, 35.85], [0.0, 5.53, 33.53], [0.0, 7.76, 33.53], [2.28, 5.53, 31.22], [0.0, 5.53, 31.22], [0.0, 5.52, 28.96], [2.28, 5.55, 28.9], [2.28, 5.56, 26.74], [0.0, 5.56, 26.62], [2.28, 3.3, 38.01], [2.28, 1.07, 38.23], [0.0, 3.3, 35.81], [2.28, 3.3, 35.85], [2.28, 3.3, 33.53], [2.28, 5.53, 33.53], [0.0, 3.3, 31.22], [2.28, 3.3, 31.22], [2.28, 3.3, 28.92], [0.0, 3.3, 28.87], [0.0, 3.32, 26.69], [2.28, 3.34, 26.28], [0.0, 9.99, 38.01], [0.0, 7.76, 38.23], [2.28, 9.99, 35.81], [0.0, 9.99, 35.85], [0.0, 10.0, 33.53], [0.0, 12.23, 33.53], [2.28, 10.0, 31.22], [0.0, 10.0, 31.22], [0.0, 10.01, 28.96], [2.28, 9.99, 28.89], [2.28, 9.93, 26.66], [0.0, 9.98, 26.64], [2.28, 7.76, 38.01], [2.28, 5.53, 38.23], [0.0, 7.76, 35.81], [2.28, 7.76, 35.85], [2.28, 7.76, 33.53], [2.28, 10.0, 33.53], [0.0, 7.76, 31.22], [2.28, 7.76, 31.22], [2.28, 7.78, 28.98], [0.0, 7.77, 28.88], [0.0, 7.76, 26.71], [2.28, 7.73, 26.75], [2.28, 12.23, 38.01], [2.28, 9.99, 38.23], [0.0, 12.22, 35.81], [2.28, 12.22, 35.85], [2.28, 12.23, 33.53], [2.28, 14.46, 33.53], [0.0, 12.23, 31.22], [2.28, 12.23, 31.22], [2.28, 12.22, 28.88], [0.0, 12.23, 28.83], [0.0, 12.22, 26.65], [2.28, 12.2, 26.27]], "largest_force_eV_per_A": 0.069}, "run_times": ["structure search with the learned potential PET-MAD and D3 (180 atoms): 182 s on 16 vCPUs (AMD EPYC).", "r²SCAN+rVV10 potentials and edges of a bulk crystal in our DFT code (4 atoms): 13 s on 16 vCPUs (AMD EPYC).", "HSE06 band edges of a bulk crystal in our DFT code (4 atoms): 11 s on 16 vCPUs (AMD EPYC).", "r²SCAN+rVV10 relaxation of a slab in our DFT code, 3 runs (60 to 180 atoms): 57 to 2,604 s each on 16 vCPUs (AMD EPYC, Intel Xeon).", "r²SCAN+rVV10 single point of a slab in our DFT code (180 atoms): 477 s on 60 vCPUs (Intel Xeon).", "r²SCAN+rVV10 single point of a slab in our DFT code, 2 runs (60 to 120 atoms): 60 to 78 s each on 16 vCPUs (AMD EPYC, Intel Xeon)."]}